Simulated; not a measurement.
{"material": "C2/m NbSb₂(001) on Pnma SrZnO₂(100)", "family": "metals on semiconductors and insulators", "design": {"substrate": "SrZnO2", "film": "NbSb2", "fit": 1}, "method": "One abrupt interface between two stoichiometric slabs in vacuum, at 0 K, with the film strained to the substrate. Indices are on the axes of each space group's standard setting. Each crystal was relaxed beforehand in r²SCAN+rVV10 in VASP. The learned potential PET-MAD ranked its faces and endings, and with D3 chose the arrangement, and but for magnetic metals and some other magnets set the film's thinning and inner displacements and each slab's far face, which DFT holds as they are. r²SCAN+rVV10 in our DFT code (PAW, 480 eV, dipole correction) relaxed up to 6 Å on each side of the interface, and the same atoms of each slab alone, for up to three pairs of endings. The values are those of the pair with the highest work of separation less the cost of its two cuts, which is the potential's less what the bare slabs gain in DFT. Band edges are those of the unstrained bulk crystals in HSE06, plus any spin–orbit shift from r²SCAN in VASP, lined up by the atoms' potentials in each slab's middle, and followed to the interface along any field there.", "check_against_measurements": {"summary": "The barriers were compared with published measurements on 249 pairs, whatever face was measured and with a pair's two barriers related by its measured gap, and were 0.45 eV off for electrons and 0.53 for holes (root mean square), with the largest misses on wide gaps. Their differences between two substrates under one metal beat predicting none, though for electrons only narrowly without the gaps of over 5 eV, but those between two metals on one substrate didn't: they were 0.44 eV off against 0.38, though 70% of those measured at 0.2 eV or more had the right sign. The works were compared with those of 62 pairs, mostly from liquid drops on ceramics or glass and then raised by 28% (the median by which the solid metals' calculated surface energies exceed their liquids' measured surface tensions), and were 0.76 J/m² too high on average, most of all on nitrides, SiC and diamond, and their differences were worse than predicting none (1.04 against 0.54 J/m²). The dipole is unchecked. Where two metals' barriers were calculated to differ by 0.65 eV or more, the measured difference was typically a third of that, so a ranking of metals is the calculation's, and may not hold in real contacts. The 25 electron barriers that were calculated at 0.6 eV or less, with 1.5 eV or more for holes, were 0.5 eV too low on average. About a fifth of the library was added after this comparison: most of its magnets, ordered alloys and semimetals, every crystal of over 24 atoms, and those with Pr, Nd or a noble gas. Eleven electron barriers with those metals, seven of them Cr's, were then 0.77 eV off, or 0.43 without Cr on BN, which was 2.2 eV too low. Three more were stopped unfinished.", "properties": {"electron barrier": {"bar": "missed, with an error in a change of substrate of 0.63 eV, against a bar of 0.40 and 1.31 for predicting no change", "least_change_taken_as_resolved": "0.65 eV"}, "hole barrier": {"bar": "missed, with an error in a change of substrate of 0.80 eV, against a bar of 0.40 and 1.71 for predicting no change", "least_change_taken_as_resolved": "0.8 eV"}}, "failed": {"a barrier's change between two metals on one substrate": "an error of 0.44 eV, against a bar of 0.40 and 0.38 for predicting no change", "work of separation": "an error in a change of 1.04 J/m², against a bar of 0.45 and 0.54 for predicting no change"}}, "known_limit": "Against measurements of liquid metals on crystals with a gap, this method's works of separation did worse than predicting no change. They are those of ideal, clean faces, and can be many times the measured ones, above all on diamond, SiC and nitrides.", "warnings": ["Nothing tests how far the two crystals would react in time, or whether this interface could be grown. Other faces, endings or oxygen contents can give very different values."], "caution": "Some of these results are doubtful; see the notes after them.", "substrate": {"formula": "SrZnO2", "space_group": "Pnma", "lattice_lengths_A": [5.791, 3.333, 11.318], "face": "(100)", "cells_in_the_ending": 1, "outer_planes_before_relaxing": "Zn, SrO at 0.5 Å, O at 1.4 Å, O at 2.0 Å (the cut goes through a plane of SrZnO₂, and leaves it partly filled, with SrO)", "on_the_relaxed_bare_face": "each element's outermost atom lies at a depth of 0.0 Å for O, 0.1 Å for Zn and 0.7 Å for Sr", "hse06_gap_eV": 3.86, "r2scan_rvv10_gap_without_spin_orbit_coupling_eV": 2.74, "spin_orbit_coupling_included": true, "bare_ionisation_energy_eV": 5.0, "bare_electron_affinity_eV": 1.14}, "film": {"formula": "NbSb2", "space_group": "C2/m", "lattice_lengths_A": [10.262, 3.658, 8.371], "face": "(001)", "cells_in_the_ending": 1, "outer_planes_before_relaxing": "Nb, Sb at 0.6 Å, Sb at 2.2 Å, Nb at 2.8 Å", "on_the_relaxed_bare_face": "each element's outermost atom lies at a depth of 0.0 Å for Sb and 0.1 Å for Nb", "note": "The lattice lengths are the unstrained crystal's, and the bare levels the strained film's.", "bare_work_function_eV": 3.7}, "fit": "6 cells of NbSb₂(001) on 3 of SrZnO₂(100), with [100] along [010], in 113.2 Å² and 240 atoms; the film is strained by +3.1% and −2.6% in the plane and +0.0% along its normal", "values": {"electron_barrier_eV": 1.65, "hole_barrier_eV": 2.2, "work_of_separation_J_per_m2": 1.44, "shortest_distance_across_A": 1.81, "interface_dipole_eV": 0.9}, "standard_errors": {}, "definitions": {"electron_barrier_eV": "The substrate's conduction edge less the Fermi level.", "hole_barrier_eV": "The Fermi level less the substrate's valence edge.", "work_of_separation_J_per_m2": "The energy to part the interface into two relaxed slabs, with the film still strained.", "shortest_distance_across_A": "The shortest distance between an atom of the substrate and one of the film.", "interface_dipole_eV": "How far joining raises the film's levels against the substrate's, from where a common vacuum level puts them."}, "search": ["the learned potential PET-MAD, with D3's dispersion, relaxed 96 placings of 6 pairs of endings, and has a work of separation of 1.58 J/m² for this one", "SrZnO₂ ends, before relaxing and in one cell of its face, in Zn, SrO at 0.5 Å, O at 1.4 Å, O at 2.0 Å (the cut goes through a plane of SrZnO₂, and leaves it partly filled, with SrO)", "NbSb₂ ends, before relaxing and in one cell of its face, in Nb, Sb at 0.6 Å, Sb at 2.2 Å, Nb at 2.8 Å"], "other_endings": ["in the same DFT with SrZnO₂ ending in SrO, Zn at 0.6 Å, O at 1.5 Å, O at 2.1 Å (the cut goes through a plane of SrZnO₂, and leaves it partly filled, with SrO), which ranks 0.19 J/m² behind: electron barrier 1.79 eV, hole barrier 2.07 eV, dipole +0.95 eV and work of separation 1.36 J/m², with a bare ionisation energy of 4.81 eV for SrZnO₂ and Nb–O nearest across (its joined cell's furthest atom, of Nb, moved 2.04 Å; less sure, for a rearranged joined cell and the start of a reaction or of mixing)", "in the same DFT with NbSb₂ ending in Sb, Nb at 2.0 Å, Sb at 2.6 Å, which ranks 0.86 J/m² behind: electron barrier 2.62 eV, hole barrier 1.24 eV, dipole +0.94 eV and work of separation 0.59 J/m², with a bare work function of 4.70 eV for NbSb₂ and Sb–O nearest across (its joined cell's furthest atom, of Sb, moved 1.31 Å; less sure, for a rearranged joined cell, a rearranged bare slab and the start of a reaction or of mixing)"], "bonding": "shortest distance across 1.81 Å (Nb–O, the film's atom first); contacts within 1.17 times their covalent radii and 0.7 Å of both atoms' shortest: Nb–O 3.5 per nm² at 1.81–2.06 Å, Nb–Zn 3.5 per nm² at 2.63–2.81 Å, Sb–Zn 0.9 per nm² at 2.95 Å, Nb–Sr 0.9 per nm² at 3.41 Å, Sb–Sr 3.5 per nm² at 3.60–3.85 Å", "structure": {"cell_A": [[9.999, 0.0, 0.0], [0.0, 11.318, 0.0], [0.0, 0.0, 50.4]], "symbols": "Zn O Sr O O Sr Zn O O Zn Sr O O Sr Zn O O Zn Sr O O Sr Zn O O Zn Sr O O Sr Zn O O Zn Sr O O Sr Zn O O Zn Sr O O Sr Zn O O Zn Sr O O Sr O Zn Zn O Sr O O Sr Zn O O Zn Sr O O Sr Zn O O Zn Sr O O Sr Zn O O Zn Sr O O Sr Zn O O Zn Sr O O Sr Zn O O Zn Sr O O Sr Zn O O Zn Sr O O Sr O Zn Zn O Sr O O Sr Zn O O Zn Sr O O Sr Zn O O Zn Sr O O Sr Zn O O Zn Sr O O Sr Zn O O Zn Sr O O Sr Zn O O Zn Sr O O Sr Zn O O Zn Sr O O Sr O Zn Sb Sb Nb Sb Sb Nb Sb Sb Nb Sb Sb Nb Sb Sb Nb Sb Sb Nb Sb Sb Nb Sb Sb Nb Sb Sb Nb Sb Sb Nb Sb Sb Nb Sb Sb Nb Sb Sb Nb Sb Sb Nb Sb Sb Nb Sb Sb Nb Sb Sb Nb Sb Sb Nb Sb Sb Nb Sb Sb Nb Sb Sb Nb Sb Sb Nb Sb Sb Nb Sb Sb Nb", "substrate_atoms": 168, "positions_from_the_learned_potential_A": [[2.5, 6.97, 7.7], [0.84, 5.93, 7.61], [2.5, 4.06, 8.27], [2.5, 8.29, 8.98], [0.83, 2.78, 9.38], [0.83, 7.15, 10.41], [2.5, 9.79, 10.17], [2.5, 5.16, 10.55], [0.83, 10.8, 10.6], [0.83, 4.13, 10.88], [2.5, 1.43, 10.86], [2.5, 8.42, 11.79], [0.83, 2.89, 12.33], [0.83, 9.83, 13.12], [2.5, 7.13, 13.23], [2.5, 0.46, 13.43], [0.83, 6.12, 13.55], [0.83, 1.47, 13.75], [2.5, 4.17, 13.83], [2.5, 8.57, 14.65], [0.83, 2.74, 15.23], [0.83, 7.15, 16.05], [2.5, 9.84, 16.12], [2.5, 5.2, 16.33], [0.83, 10.86, 16.44], [0.83, 4.19, 16.65], [2.5, 1.49, 16.72], [2.5, 8.4, 17.55], [0.83, 2.92, 18.12], [0.83, 9.83, 18.95], [2.5, 7.13, 19.02], [2.5, 0.46, 19.23], [0.83, 6.12, 19.34], [0.83, 1.47, 19.55], [2.5, 4.17, 19.62], [2.5, 8.57, 20.44], [0.83, 2.74, 21.02], [0.83, 7.15, 21.84], [2.5, 9.84, 21.92], [2.5, 5.2, 22.12], [0.83, 10.86, 22.24], [0.81, 4.2, 22.46], [2.5, 1.49, 22.51], [2.5, 8.42, 23.32], [0.82, 2.92, 23.93], [0.84, 9.89, 24.61], [2.4, 7.24, 24.88], [2.55, 0.52, 24.99], [0.85, 6.04, 24.85], [0.86, 1.48, 25.33], [2.48, 4.25, 25.18], [2.5, 8.72, 26.2], [1.08, 2.68, 26.86], [0.89, 8.91, 27.85], [1.82, 6.73, 28.48], [0.81, 1.39, 28.29], [5.84, 6.97, 7.7], [4.17, 5.93, 7.61], [5.84, 4.06, 8.27], [5.83, 8.29, 8.98], [4.17, 2.78, 9.38], [4.17, 7.15, 10.41], [5.83, 9.79, 10.17], [5.83, 5.16, 10.55], [4.17, 10.8, 10.6], [4.17, 4.13, 10.88], [5.83, 1.43, 10.86], [5.83, 8.42, 11.79], [4.16, 2.89, 12.33], [4.17, 9.83, 13.12], [5.83, 7.13, 13.23], [5.83, 0.46, 13.43], [4.17, 6.12, 13.55], [4.17, 1.47, 13.75], [5.83, 4.17, 13.83], [5.83, 8.57, 14.65], [4.17, 2.74, 15.23], [4.17, 7.15, 16.05], [5.83, 9.84, 16.12], [5.83, 5.2, 16.33], [4.17, 10.86, 16.44], [4.17, 4.19, 16.65], [5.83, 1.49, 16.72], [5.83, 8.4, 17.55], [4.17, 2.92, 18.12], [4.17, 9.83, 18.95], [5.83, 7.13, 19.02], [5.83, 0.46, 19.23], [4.17, 6.12, 19.34], [4.17, 1.47, 19.55], [5.83, 4.17, 19.62], [5.83, 8.57, 20.44], [4.17, 2.74, 21.02], [4.17, 7.15, 21.84], [5.83, 9.84, 21.92], [5.83, 5.2, 22.12], [4.17, 10.86, 22.24], [4.16, 4.18, 22.37], [5.84, 1.47, 22.54], [5.83, 8.41, 23.33], [4.15, 2.93, 23.89], [4.19, 9.89, 24.79], [5.82, 7.22, 24.84], [5.8, 0.54, 25.04], [4.13, 6.18, 25.22], [4.17, 1.58, 25.44], [5.84, 4.26, 25.11], [5.86, 8.54, 26.3], [4.2, 3.07, 26.81], [4.06, 7.36, 27.47], [5.94, 6.95, 29.06], [2.82, 3.15, 28.11], [9.17, 6.97, 7.7], [7.5, 5.93, 7.61], [9.17, 4.06, 8.27], [9.16, 8.29, 8.98], [7.5, 2.78, 9.38], [7.5, 7.15, 10.41], [9.17, 9.79, 10.17], [9.17, 5.16, 10.55], [7.5, 10.8, 10.6], [7.5, 4.13, 10.88], [9.17, 1.43, 10.86], [9.16, 8.42, 11.79], [7.5, 2.89, 12.33], [7.5, 9.83, 13.12], [9.17, 7.13, 13.23], [9.17, 0.46, 13.43], [7.5, 6.12, 13.55], [7.5, 1.47, 13.75], [9.17, 4.17, 13.83], [9.17, 8.57, 14.65], [7.5, 2.74, 15.23], [7.5, 7.15, 16.05], [9.17, 9.84, 16.12], [9.17, 5.2, 16.33], [7.5, 10.86, 16.44], [7.5, 4.19, 16.65], [9.17, 1.49, 16.72], [9.17, 8.4, 17.55], [7.5, 2.92, 18.12], [7.5, 9.83, 18.95], [9.17, 7.13, 19.02], [9.17, 0.46, 19.23], [7.5, 6.12, 19.34], [7.5, 1.47, 19.55], [9.17, 4.17, 19.62], [9.17, 8.57, 20.44], [7.5, 2.74, 21.02], [7.5, 7.15, 21.84], [9.17, 9.84, 21.92], [9.17, 5.2, 22.12], [7.5, 10.86, 22.24], [7.54, 4.18, 22.42], [9.15, 1.5, 22.54], [9.15, 8.43, 23.32], [7.52, 2.92, 23.89], [7.51, 9.87, 24.81], [9.28, 7.16, 24.8], [9.14, 0.54, 25.06], [7.52, 6.15, 25.11], [7.45, 1.55, 25.45], [9.17, 4.13, 25.66], [9.25, 8.63, 26.2], [7.22, 3.0, 26.7], [7.68, 7.25, 27.32], [9.34, 5.41, 27.8], [5.89, 3.02, 28.08], [2.68, 8.9, 42.79], [4.76, 7.02, 42.03], [3.79, 8.9, 40.06], [6.64, 8.9, 39.52], [4.43, 7.02, 37.89], [2.29, 8.89, 37.32], [6.42, 8.89, 35.36], [3.72, 8.93, 34.79], [2.82, 7.07, 32.78], [5.7, 6.98, 32.44], [3.42, 9.02, 30.6], [6.32, 8.6, 30.26], [7.68, 7.02, 42.79], [9.76, 5.13, 42.03], [8.79, 7.02, 40.06], [1.64, 7.01, 39.52], [9.43, 5.14, 37.89], [7.29, 7.01, 37.32], [1.42, 7.0, 35.36], [8.72, 7.05, 34.79], [7.86, 5.12, 32.85], [0.74, 5.18, 32.32], [8.63, 7.03, 30.81], [0.52, 5.65, 29.15], [2.68, 5.13, 42.79], [4.76, 3.24, 42.03], [3.79, 5.13, 40.06], [6.64, 5.13, 39.52], [4.43, 3.25, 37.89], [2.29, 5.12, 37.32], [6.42, 5.11, 35.36], [3.72, 5.16, 34.79], [2.87, 3.23, 32.85], [5.69, 3.31, 32.28], [3.5, 5.1, 30.71], [6.36, 5.32, 30.17], [7.68, 3.25, 42.79], [9.76, 1.36, 42.03], [8.79, 3.25, 40.06], [1.64, 3.24, 39.52], [9.43, 1.37, 37.89], [7.29, 3.23, 37.32], [1.42, 3.23, 35.36], [8.72, 3.27, 34.79], [7.84, 1.38, 32.78], [0.67, 1.41, 32.45], [8.51, 3.31, 30.46], [1.39, 3.19, 30.35], [2.68, 1.36, 42.79], [4.76, 10.79, 42.03], [3.79, 1.36, 40.06], [6.64, 1.36, 39.52], [4.43, 10.8, 37.89], [2.29, 1.35, 37.32], [6.42, 1.34, 35.36], [3.72, 1.39, 34.79], [2.86, 10.83, 32.84], [5.67, 10.75, 32.2], [3.58, 1.37, 30.52], [6.43, 1.45, 30.29], [7.68, 10.79, 42.79], [9.76, 8.9, 42.03], [8.79, 10.79, 40.06], [1.64, 10.79, 39.52], [9.43, 8.91, 37.89], [7.29, 10.78, 37.32], [1.42, 10.77, 35.36], [8.72, 10.82, 34.79], [7.86, 8.92, 32.81], [0.7, 8.96, 32.31], [8.38, 10.68, 30.25], [1.3, 11.02, 30.4]], "relaxed_positions_A": [[2.5, 6.97, 7.7], [0.84, 5.93, 7.61], [2.5, 4.06, 8.27], [2.5, 8.29, 8.98], [0.83, 2.78, 9.38], [0.83, 7.15, 10.41], [2.5, 9.79, 10.17], [2.5, 5.16, 10.55], [0.83, 10.8, 10.6], [0.83, 4.13, 10.88], [2.5, 1.43, 10.86], [2.5, 8.42, 11.79], [0.83, 2.89, 12.33], [0.83, 9.83, 13.12], [2.5, 7.13, 13.23], [2.5, 0.46, 13.43], [0.83, 6.12, 13.55], [0.83, 1.47, 13.75], [2.5, 4.17, 13.83], [2.5, 8.57, 14.65], [0.83, 2.74, 15.23], [0.83, 7.15, 16.05], [2.5, 9.84, 16.12], [2.5, 5.2, 16.33], [0.83, 10.86, 16.44], [0.83, 4.19, 16.65], [2.5, 1.49, 16.72], [2.5, 8.4, 17.55], [0.83, 2.92, 18.12], [0.83, 9.83, 18.95], [2.5, 7.13, 19.02], [2.5, 0.46, 19.23], [0.83, 6.12, 19.34], [0.83, 1.47, 19.55], [2.5, 4.17, 19.62], [2.5, 8.57, 20.44], [0.83, 2.74, 21.02], [0.83, 7.15, 21.84], [2.5, 9.84, 21.92], [2.5, 5.2, 22.12], [0.83, 10.86, 22.24], [0.81, 4.19, 22.46], [2.51, 1.48, 22.5], [2.5, 8.42, 23.33], [0.82, 2.92, 23.94], [0.84, 9.9, 24.61], [2.39, 7.25, 24.88], [2.55, 0.53, 24.98], [0.85, 6.04, 24.84], [0.88, 1.49, 25.35], [2.48, 4.26, 25.17], [2.48, 8.73, 26.21], [1.1, 2.72, 26.88], [0.86, 8.85, 27.86], [1.79, 6.65, 28.37], [0.69, 1.42, 28.24], [5.84, 6.97, 7.7], [4.17, 5.93, 7.61], [5.84, 4.06, 8.27], [5.83, 8.29, 8.98], [4.17, 2.78, 9.38], [4.17, 7.15, 10.41], [5.83, 9.79, 10.17], [5.83, 5.16, 10.55], [4.17, 10.8, 10.6], [4.17, 4.13, 10.88], [5.83, 1.43, 10.86], [5.83, 8.42, 11.79], [4.16, 2.89, 12.33], [4.17, 9.83, 13.12], [5.83, 7.13, 13.23], [5.83, 0.46, 13.43], [4.17, 6.12, 13.55], [4.17, 1.47, 13.75], [5.83, 4.17, 13.83], [5.83, 8.57, 14.65], [4.17, 2.74, 15.23], [4.17, 7.15, 16.05], [5.83, 9.84, 16.12], [5.83, 5.2, 16.33], [4.17, 10.86, 16.44], [4.17, 4.19, 16.65], [5.83, 1.49, 16.72], [5.83, 8.4, 17.55], [4.17, 2.92, 18.12], [4.17, 9.83, 18.95], [5.83, 7.13, 19.02], [5.83, 0.46, 19.23], [4.17, 6.12, 19.34], [4.17, 1.47, 19.55], [5.83, 4.17, 19.62], [5.83, 8.57, 20.44], [4.17, 2.74, 21.02], [4.17, 7.15, 21.84], [5.83, 9.84, 21.92], [5.83, 5.2, 22.12], [4.17, 10.86, 22.24], [4.16, 4.18, 22.37], [5.84, 1.47, 22.53], [5.83, 8.42, 23.33], [4.15, 2.93, 23.88], [4.18, 9.89, 24.79], [5.81, 7.22, 24.84], [5.81, 0.53, 25.02], [4.13, 6.18, 25.21], [4.18, 1.57, 25.43], [5.84, 4.26, 25.11], [5.85, 8.54, 26.29], [4.21, 3.07, 26.8], [4.04, 7.33, 27.46], [5.95, 6.93, 29.01], [2.83, 3.11, 28.11], [9.17, 6.97, 7.7], [7.5, 5.93, 7.61], [9.17, 4.06, 8.27], [9.16, 8.29, 8.98], [7.5, 2.78, 9.38], [7.5, 7.15, 10.41], [9.17, 9.79, 10.17], [9.17, 5.16, 10.55], [7.5, 10.8, 10.6], [7.5, 4.13, 10.88], [9.17, 1.43, 10.86], [9.16, 8.42, 11.79], [7.5, 2.89, 12.33], [7.5, 9.83, 13.12], [9.17, 7.13, 13.23], [9.17, 0.46, 13.43], [7.5, 6.12, 13.55], [7.5, 1.47, 13.75], [9.17, 4.17, 13.83], [9.17, 8.57, 14.65], [7.5, 2.74, 15.23], [7.5, 7.15, 16.05], [9.17, 9.84, 16.12], [9.17, 5.2, 16.33], [7.5, 10.86, 16.44], [7.5, 4.19, 16.65], [9.17, 1.49, 16.72], [9.17, 8.4, 17.55], [7.5, 2.92, 18.12], [7.5, 9.83, 18.95], [9.17, 7.13, 19.02], [9.17, 0.46, 19.23], [7.5, 6.12, 19.34], [7.5, 1.47, 19.55], [9.17, 4.17, 19.62], [9.17, 8.57, 20.44], [7.5, 2.74, 21.02], [7.5, 7.15, 21.84], [9.17, 9.84, 21.92], [9.17, 5.2, 22.12], [7.5, 10.86, 22.24], [7.53, 4.18, 22.42], [9.15, 1.5, 22.54], [9.16, 8.43, 23.32], [7.52, 2.92, 23.9], [7.5, 9.87, 24.8], [9.27, 7.16, 24.78], [9.15, 0.56, 25.07], [7.52, 6.14, 25.09], [7.45, 1.55, 25.46], [9.16, 4.13, 25.61], [9.25, 8.63, 26.18], [7.2, 2.98, 26.74], [7.68, 7.25, 27.28], [9.28, 5.35, 27.77], [5.84, 3.05, 28.09], [2.67, 8.9, 42.76], [4.75, 7.01, 42.0], [3.78, 8.9, 40.04], [6.63, 8.89, 39.5], [4.42, 7.02, 37.87], [2.28, 8.89, 37.29], [6.41, 8.88, 35.33], [3.71, 8.92, 34.76], [2.84, 7.04, 32.78], [5.69, 6.97, 32.41], [3.42, 8.99, 30.61], [6.33, 8.56, 30.21], [7.67, 7.01, 42.76], [9.75, 5.12, 42.0], [8.78, 7.01, 40.04], [1.63, 7.01, 39.5], [9.42, 5.13, 37.87], [7.28, 7.0, 37.29], [1.42, 6.99, 35.33], [8.71, 7.04, 34.76], [7.85, 5.14, 32.81], [0.73, 5.18, 32.27], [8.62, 7.02, 30.74], [0.49, 5.59, 29.09], [2.67, 5.12, 42.76], [4.75, 3.24, 42.0], [3.78, 5.12, 40.04], [6.63, 5.12, 39.5], [4.42, 3.24, 37.87], [2.28, 5.11, 37.29], [6.41, 5.11, 35.33], [3.71, 5.15, 34.76], [2.87, 3.25, 32.78], [5.71, 3.29, 32.25], [3.52, 5.12, 30.65], [6.38, 5.3, 30.16], [7.67, 3.24, 42.76], [9.75, 1.35, 42.0], [8.78, 3.24, 40.04], [1.63, 3.23, 39.5], [9.42, 1.36, 37.87], [7.28, 3.23, 37.29], [1.42, 3.22, 35.33], [8.71, 3.27, 34.76], [7.83, 1.39, 32.74], [0.69, 1.42, 32.47], [8.51, 3.31, 30.42], [1.39, 3.17, 30.32], [2.67, 1.35, 42.76], [4.75, 10.78, 42.0], [3.78, 1.35, 40.04], [6.63, 1.35, 39.5], [4.42, 10.79, 37.87], [2.28, 1.34, 37.29], [6.41, 1.33, 35.33], [3.71, 1.38, 34.76], [2.82, 10.82, 32.81], [5.67, 10.75, 32.18], [3.62, 1.37, 30.36], [6.47, 1.42, 30.26], [7.67, 10.78, 42.76], [9.75, 8.9, 42.0], [8.78, 10.78, 40.04], [1.63, 10.78, 39.5], [9.42, 8.9, 37.87], [7.28, 10.77, 37.29], [1.42, 10.76, 35.33], [8.71, 10.81, 34.76], [7.83, 8.87, 32.75], [0.73, 8.93, 32.24], [8.41, 10.65, 30.23], [1.34, 11.07, 30.41]], "largest_force_eV_per_A": 0.06}, "notes_on_the_results": {"warnings": ["SrZnO₂'s bare levels, and so the dipole, are those of its partly filled plane, and may be far from a real surface's. So may the line-up, where the crystals hardly bond.", "NbSb₂ has few states at its Fermi level, which its faces, strain or doping can therefore move, and it's calculated without spin–orbit coupling.", "The joined cell has rearranged, moving an atom of Zn in SrZnO₂ by 2.8 Å and an atom of Nb in NbSb₂ by 1.9 Å, and another search could end elsewhere.", "The crystals have begun to react or mix, and the values include that. These atoms have lost at least half of their shortest bonds to their own crystal, and are bonded to the other: 3 O of SrZnO₂ (from Zn to Nb) and 1 Zn of SrZnO₂ (from O to Nb)."]}, "run_times": ["structure search with the learned potential PET-MAD and D3 (240 atoms): 859 s on 16 vCPUs (AMD EPYC).", "r²SCAN+rVV10 potentials and edges of a bulk crystal in our DFT code (16 atoms): 10 s on 16 vCPUs (Intel Xeon).", "HSE06 band edges of a bulk crystal in our DFT code (16 atoms): 8 s on 16 vCPUs (AMD EPYC).", "r²SCAN+rVV10 relaxation of a slab in our DFT code, 7 runs (72 to 240 atoms): 133 to 3,344 s each on 16 vCPUs (Intel Xeon).", "r²SCAN+rVV10 single point of a slab in our DFT code, 5 runs (168 to 240 atoms): 121 to 883 s each on 60 vCPUs (AMD EPYC, Intel Xeon).", "r²SCAN+rVV10 single point of a slab in our DFT code, 2 runs (72 atoms): 105 to 176 s each on 16 vCPUs (Intel Xeon)."]}